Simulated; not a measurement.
{"series": "Pairs of a vacancy of La with a defect on a site of O in rhombohedral LaAlO3, at the charge +1", "what_changes": "the partner", "about": "These values are gathered from the members' own records, and the series may have further members that aren't given here. A pair of members is compared in the methods that have both. The methods disagree on it if two put it in opposite orders, each by more than any stated margin, and it's otherwise too close to tell if one is within that margin. Signs are counted likewise. A percentage is null where the mean size is within the margin. Agreement between methods doesn't show that they're right.", "quantities": [{"quantity": "the relaxation volume with the Fermi level tied to the conduction band's edge, in Å³", "methods_and_checks": ["Plane-wave PAW DFT, from supercells' stresses, with each method on its own lattice. Against measurements, and as a share of their mean size, HSE06 missed the volumes of 12 dopants in Si, Ge, GaAs and diamond by 20% on average, the pressure shifts of 16 levels in Si, Ge, GaAs and InP by 19%, and the traceless dipoles of 6 defects in Si and diamond by 26%, with every clear sign right. Most of those levels' shifts are largely the band's own. No other host was checked, and so no oxide or nitride."], "members": [{"member": "N on a site of O", "HSE06": 1.6, "DD-r²SCAN": 1.8, "r²SCAN": 1.9}, {"member": "a vacancy of O", "note": "This volume probably depends on the supercell.", "HSE06": 1.3, "DD-r²SCAN": 1.0, "r²SCAN": 1.2, "HSEsol": 0.6}], "agreement": {"margin": 0.7, "all methods": {"on_each_member's_sign": {"agree": 1, "disagree": 0, "too_close_to_tell": 1}, "on_each_pair's_order": {"agree": 0, "disagree": 0, "too_close_to_tell": 1}}, "DD-r²SCAN against HSE06": {"on_each_member's_sign": {"agree": 2, "disagree": 0}, "on_each_pair's_order": {"agree": 0, "disagree": 0, "too_close_to_tell": 1}, "mean_difference": -0.05, "mean_absolute_difference_as_percent_of_the_mean_size": 17.2, "mean_absolute_difference_in_changes_between_members_as_percent_of_their_mean_size": null}, "r²SCAN against HSE06": {"on_each_member's_sign": {"agree": 2, "disagree": 0}, "on_each_pair's_order": {"agree": 0, "disagree": 0, "too_close_to_tell": 1}, "mean_difference": 0.1, "mean_absolute_difference_as_percent_of_the_mean_size": 13.8, "mean_absolute_difference_in_changes_between_members_as_percent_of_their_mean_size": null}}}]}